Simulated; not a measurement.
{"property": "binding of a point defect to a dislocation", "host": "Nb", "host_structure": "bcc", "dislocation": "1/2⟨111⟩ edge dislocation", "burgers_vector": "1/2⟨111⟩, 2.83 Å long", "line": "⟨112⟩", "glide_plane": "{110}", "defect": "interstitial B", "series": ["Interstitials at the 1/2⟨111⟩ edge dislocation in Nb, by defect", "Interstitial B at the dislocations of Nb, by dislocation", "Interstitial B at the 1/2⟨111⟩ edge dislocation in bcc elements, by host"], "definition": "The defect's energy in the perfect crystal less that at its best place found at the core, each over the same cell without it, so that a positive value means attraction. The defect is defined by the atoms added and removed, and may take any shape.", "cell": "A periodic cell of 414 atoms, 8.0 Å long along the line, has two straight dislocations of opposite sign. Each lies 20 Å from the nearest other, and the cell was strained to cancel its mean normal stresses across the line, which leaves shear stresses of up to 0.2 GPa. One dislocation takes the defect.", "method": "Plane-wave PAW DFT in our DFT code, at 0 K, with no vibrations or spin–orbit coupling. Every run has a cutoff of 330 eV (the middle of its fade, and below the program's default for many elements) and Gaussian smearing of 0.25 eV. PBEsol relaxed the structures, at its own lattice. The values in r²SCAN and RPBE are single points on those, scaled to each one's own volume. Each supercell's energy follows our DFT code's search for lower electronic states, magnetic ones included. The reference is a perfect supercell of 216 atoms with the same length along the line. Forces are under 0.02 eV/Å, with the atoms over 11 Å across the line from the defect held, on a 1×1×2 k-mesh that is shifted by a quarter step. Half-shifted meshes of 2×2×8 and 3×3×8 in the two cells, run from the same moments with no new search, change PBEsol's binding by +0.03 eV, which is added to each method's value. They also decide between places within 0.08 eV.", "search": "At the core the learned potential PET-MAD made 88 relaxations, from unlike hollows and other places and from random leaps. DFT relaxed 4 structures: the lowest of those. The perfect crystal was searched likewise, with 1 in DFT.", "known_errors": "This kind of calculation narrowly missed its check against measurements. r²SCAN gave 9 of 13 bindings within a factor of 1.5 (median error 18%), while H in Al, N in Fe, O in Ta and Ag in Al were 36 to 70% too weak. Differences between like cases had 13 of 16 signs right, but a median error of 53%, where 50% was allowed. That covers only the hosts Al, Fe, Ni, Cu, Ag, Ta and W. In a test with embedded-atom potentials, this cell bound a vacancy 8% more strongly in W and 2% more strongly in Fe than a cell over twice as wide. In 5 DFT repeats, a line at least half as long again changed the binding by 0.015 eV (3%) on average. In 11 random cases, a search twice as wide and from another seed changed none by over 0.03 eV (3%). On nine bindings in Al, Cu, Mo and W, eight of them in smaller cells, r²SCAN in VASP differed by 0.012 eV (2%) on average, and by at most 0.035 eV (9%). On 27 in Al, Nb and Ta it differed by 0.029 eV (4%) on average, and most for Fe, whose moments differed too: by 0.12 eV (14%) in Ta, and by 0.23 eV in Nb, where our DFT code found no binding. In 58 tests of r²SCAN, PBEsol and RPBE on small cells, these settings gave forces within 0.5% of those at 600 eV with the default cores.", "binding_energy_eV": {"PBEsol": 0.99, "r²SCAN": 0.86, "RPBE": 0.82}, "agreement": "All find attraction. They span 0.17 eV, or 19% of their mean size.", "by_place": {"about": "PBEsol's binding at each unlike place that it relaxed, on the relaxations' mesh, plus the finer meshes' change of the best place's binding. So the other rows can be 0.1 eV off.", "columns": ["x from the core's middle (Å)", "y", "the clean site's volume (% over the crystal's)", "nearest atoms", "binding (eV)"], "rows": [[-0.1, 0.9, 1.2, "8 Nb at 2.25–2.69 Å", 0.99], [0.4, 1.5, 4.8, "7 Nb at 2.20–2.49 Å", 0.8], [2.3, 1.5, 4.2, "7 Nb at 2.18–2.61 Å", 0.72], [2.8, 0.9, 2.6, "6 Nb at 2.19–2.35 Å", 0.72]]}, "structures_in_PBEsol": {"about": "Of the main states. Atoms are given in Å from the guest, with z along the line, and at the core y normal to {110}. The crystal's nearest neighbours are 2.83 Å apart. An interstitial's clean site is the six nearest atoms of the clean cell. A Löwdin charge depends on its basis, and suits only a comparison of the two places.", "clean_core": {"atoms_unlike_the_crystal's_by_common_neighbour_analysis_in_8.02_ang_of_line": {"other": 13}}, "at_the_core": {"ang_from_the_core's_middle": 0.9, "side": "on the glide plane", "clean_site's_Voronoi_volume_percent_over_the_crystal's": 1.2, "nearest_atoms": "8 Nb at 2.25–2.69 Å", "host_atoms_that_moved_over_0.3_bonds": 0, "Lowdin_charge_e": -0.79, "moment_added_to_the_cell_muB": 0.0, "atoms": ["B 0.00 0.00 0.00", "Nb 2.04 0.94 0.05", "Nb -2.04 0.95 -0.02", "Nb -0.91 -1.69 1.31", "Nb 0.93 -1.69 -1.30", "Nb -1.63 -1.47 -1.36", "Nb 1.65 -1.48 1.38", "Nb 0.45 0.82 -2.50", "Nb -0.47 0.83 2.51", "Nb -0.52 3.06 -1.31", "Nb 0.53 3.06 1.35", "Nb -3.45 -1.37 1.31", "Nb 3.47 -1.40 -1.28", "Nb -2.78 1.01 -2.73", "Nb 0.00 -4.03 0.01", "Nb 2.78 0.99 2.76"]}, "in_the_perfect_crystal": {"nearest_atoms": "6 Nb at 2.11–2.27 Å", "host_atoms_that_moved_over_0.3_bonds": 0, "Lowdin_charge_e": -0.76, "moment_added_to_the_cell_muB": 0.0, "atoms": ["B 0.00 0.00 0.00", "Nb 1.22 -1.49 0.87", "Nb -1.22 1.49 -0.87", "Nb 0.01 1.13 1.96", "Nb -0.01 -1.13 -1.96", "Nb 1.85 1.14 -0.65", "Nb -1.85 -1.14 0.65", "Nb 0.93 1.17 -3.32", "Nb -0.93 -1.17 3.32", "Nb -2.84 1.17 1.97", "Nb 2.84 -1.17 -1.97", "Nb 0.94 3.47 0.64", "Nb -0.94 -3.47 -0.64", "Nb -2.83 -1.13 -2.01", "Nb 2.83 1.13 2.02", "Nb -3.89 1.18 -0.69", "Nb 3.89 -1.18 0.69", "Nb 0.00 3.58 -2.07", "Nb -1.94 3.58 0.68", "Nb 0.00 -3.58 2.07", "Nb 1.94 -3.59 -0.68", "Nb -1.93 1.20 -3.46", "Nb 1.93 -1.20 3.46"]}}, "run_times": ["PBEsol relaxation of the host alone in the dipole's cell, with a search for lower electronic states, in our DFT code (414 atoms): 116 s on one H200.", "a search of a defect's sites and shapes, with the learned potential PET-MAD, 2 runs (216 to 414 atoms): 273 to 293 s each on 16 vCPUs (AMD EPYC).", "PBEsol relaxation of the defect in the dipole's cell, with a search for lower electronic states, in our DFT code, 4 runs (415 atoms): 84 to 88 s each on one H100.", "PBEsol single point of the host alone in the dipole's cell, on a finer mesh, in our DFT code (414 atoms): 38 s on one H200.", "PBEsol single point of the defect in the dipole's cell, on a finer mesh, in our DFT code (415 atoms): 33 s on one H100.", "r²SCAN single point of the defect in the dipole's cell, with a search for lower electronic states, in our DFT code (415 atoms): 122 s on one H100.", "r²SCAN single point of the host alone in the dipole's cell, with a search for lower electronic states, in our DFT code (414 atoms): 129 s on one H200.", "RPBE single point of the defect in the dipole's cell, with a search for lower electronic states, in our DFT code (415 atoms): 87 s on one H100.", "RPBE single point of the host alone in the dipole's cell, with a search for lower electronic states, in our DFT code (414 atoms): 71 s on one H200.", "PBEsol relaxation of the host alone in the perfect supercell, with a search for lower electronic states, in our DFT code (216 atoms): 700 s on 16 vCPUs (AMD EPYC).", "PBEsol relaxation of the defect in the perfect supercell, with a search for lower electronic states, in our DFT code (217 atoms): 27 s on one H100.", "PBEsol single point of the host alone in the perfect supercell, on a finer mesh, in our DFT code (216 atoms): 21 s on one H100.", "PBEsol single point of the defect in the perfect supercell, on a finer mesh, in our DFT code (217 atoms): 21 s on one H100.", "r²SCAN single point of the defect in the perfect supercell, with a search for lower electronic states, in our DFT code (217 atoms): 41 s on one H100.", "r²SCAN single point of the host alone in the perfect supercell, with a search for lower electronic states, in our DFT code (216 atoms): 1,502 s on 16 vCPUs (AMD EPYC).", "RPBE single point of the defect in the perfect supercell, with a search for lower electronic states, in our DFT code (217 atoms): 25 s on one H100.", "RPBE single point of the host alone in the perfect supercell, with a search for lower electronic states, in our DFT code (216 atoms): 779 s on 16 vCPUs (AMD EPYC)."]}